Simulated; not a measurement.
{"series": "B at the Σ11 (113)[1-10] symmetric tilt boundary of fcc metals", "what_changes": "the host", "about": "These values are gathered from the members' own records, and the series may have further members that aren't given here. A pair of members is compared in the methods that have both. The methods disagree on it if two put it in opposite orders, each by more than any stated margin, and it's otherwise too close to tell if one is within that margin. Signs are counted likewise. A percentage is null where the mean size is within the margin. Agreement between methods doesn't show that they're right.", "quantities": [{"quantity": "segregation energy, in eV: the guest's lowest form at the boundary less its lowest in the bulk, so negative where it's bound", "methods_and_checks": ["r²SCAN relaxations, from a learned potential's search, with the other methods as single points on those structures, scaled to their own lattices. They're at 0 K, with one guest in a small periodic cell. In our tests on 14 cases in metals, twice the area moved the lowest segregation energy by 0.04 eV on average (6% of the mean size, and at most 0.20 eV), and the change in the work of separation by 0.05 eV on average (5% of the mean size, and at most 0.39 eV). Harder searches on other potentials found a form over 0.05 eV lower, in the bulk or at the boundary, in none of 40 random cases, and on the faces in 1 of 40. This sort missed its lab check, of segregation energies in metals. Differences between guests' enthalpies in one metal were off by 0.43 eV, or 139% of their measured size. The median of three of our higher-energy boundaries stood for a polycrystal. Ours is the lowest site's energy at 0 K, while a measurement is made hot, and averages over many sites."], "members": [{"member": "Cu", "r²SCAN": -1.19, "PBEsol": -1.23, "RPBE": -0.97}, {"member": "Rh", "r²SCAN": -0.84, "PBEsol": -0.98, "RPBE": -0.76}, {"member": "Ag", "r²SCAN": -0.52, "PBEsol": -0.64, "RPBE": -0.37}, {"member": "Ir", "r²SCAN": -1.12, "PBEsol": -1.25, "RPBE": -1.04}, {"member": "Au", "r²SCAN": -0.41, "PBEsol": -0.55, "RPBE": -0.29}], "agreement": {"margin": 0.05, "all methods": {"on_each_member's_sign": {"agree": 5, "disagree": 0}, "on_each_pair's_order": {"agree": 9, "disagree": 1}}, "PBEsol against r²SCAN": {"on_each_member's_sign": {"agree": 5, "disagree": 0}, "on_each_pair's_order": {"agree": 9, "disagree": 0, "too_close_to_tell": 1}, "mean_difference": -0.114, "mean_absolute_difference_as_percent_of_the_mean_size": 14.0, "mean_absolute_difference_in_changes_between_members_as_percent_of_their_mean_size": 10.2}, "RPBE against r²SCAN": {"on_each_member's_sign": {"agree": 5, "disagree": 0}, "on_each_pair's_order": {"agree": 9, "disagree": 1}, "mean_difference": 0.13, "mean_absolute_difference_as_percent_of_the_mean_size": 15.9, "mean_absolute_difference_in_changes_between_members_as_percent_of_their_mean_size": 16.2}}}, {"quantity": "change in the ideal work of separation, in eV for each guest, when the boundary is parted into two free faces, with the guest in its lowest form on or just under either face", "methods_and_checks": ["r²SCAN relaxations, from a learned potential's search, with the other methods as single points on those structures, scaled to their own lattices. They're at 0 K, with one guest in a small periodic cell. In our tests on 14 cases in metals, twice the area moved the lowest segregation energy by 0.04 eV on average (6% of the mean size, and at most 0.20 eV), and the change in the work of separation by 0.05 eV on average (5% of the mean size, and at most 0.39 eV). Harder searches on other potentials found a form over 0.05 eV lower, in the bulk or at the boundary, in none of 40 random cases, and on the faces in 1 of 40. This sort passed its lab check, of the sign of a guest's effect on cohesion in metals. Most of those measurements are loose, and the size of the change is unchecked."], "members": [{"member": "Cu", "r²SCAN": 0.31, "PBEsol": 0.36, "RPBE": 0.43}, {"member": "Rh", "r²SCAN": -0.12, "PBEsol": -0.03, "RPBE": 0.0}, {"member": "Ag", "r²SCAN": 0.29, "PBEsol": 0.39, "RPBE": 0.3}, {"member": "Ir", "r²SCAN": -0.96, "PBEsol": -0.84, "RPBE": -0.74}, {"member": "Au", "r²SCAN": -0.54, "PBEsol": -0.29, "RPBE": -0.48}], "agreement": {"margin": 0.05, "all methods": {"on_each_member's_sign": {"agree": 4, "disagree": 0, "too_close_to_tell": 1}, "on_each_pair's_order": {"agree": 9, "disagree": 0, "too_close_to_tell": 1}}, "PBEsol against r²SCAN": {"on_each_member's_sign": {"agree": 4, "disagree": 0, "too_close_to_tell": 1}, "on_each_pair's_order": {"agree": 9, "disagree": 0, "too_close_to_tell": 1}, "mean_difference": 0.122, "mean_absolute_difference_as_percent_of_the_mean_size": 27.5, "mean_absolute_difference_in_changes_between_members_as_percent_of_their_mean_size": 12.8}, "RPBE against r²SCAN": {"on_each_member's_sign": {"agree": 4, "disagree": 0, "too_close_to_tell": 1}, "on_each_pair's_order": {"agree": 9, "disagree": 0, "too_close_to_tell": 1}, "mean_difference": 0.106, "mean_absolute_difference_as_percent_of_the_mean_size": 23.9, "mean_absolute_difference_in_changes_between_members_as_percent_of_their_mean_size": 14.2}}}]}